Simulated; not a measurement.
{"material": "F-43m InAs(110) on P2₁/c As₂Se₃(010)", "family": "junctions of semiconductors and insulators", "design": {"substrate": "As2Se3", "film": "InAs", "fit": 1}, "method": "One abrupt interface between two stoichiometric slabs in vacuum, at 0 K, with the film strained to the substrate. Each crystal was relaxed beforehand in r²SCAN+rVV10 in VASP. The learned potential PET-MAD ranked its faces and endings, and with D3 chose the arrangement, and but for a ferromagnet set the film's thinning and inner displacements and each slab's far face, which DFT holds as they are. r²SCAN+rVV10 in our DFT code (PAW, 480 eV, dipole correction) relaxed up to 6 Å on each side of the interface, and the same atoms of each slab alone, for up to three pairs of endings. The values are those of the pair with the highest work of separation less what its two cuts cost in the potential. Band edges are those of the unstrained bulk crystals in HSE06, plus any spin–orbit shift from r²SCAN in VASP, lined up by the atoms' potentials in each slab's middle, and followed to the interface along any field there.", "check_against_measurements": {"summary": "The valence offsets were compared with published measurements on 103 pairs, whatever face was measured, and the conduction offsets on 40, many of them derived from measured gaps. They were 0.91 and 0.93 eV off (root mean square). Half of the valence offsets were within 0.38 eV, but 19 missed by over 1 eV, and the worst by 3.9 eV. Sorted afterwards, those with a face that is said to be made neutral by a partly filled plane, or with a warning of a field, did no better than predicting no change, and those with a gap of over 6 eV were about 1.2 eV off. The work and the dipole are unchecked. About a fifth of the library was added after this comparison: most of its magnets, ordered alloys and semimetals, every crystal of over 24 atoms, and those with Pr, Nd or a noble gas.", "properties": {"valence offset": {"bar": "missed, with a mean error in a change of 0.92 eV, against a bar of 0.35 and 1.76 for predicting no change", "least_change_taken_as_resolved": "0.95 eV"}, "conduction offset": {"bar": "missed, with a mean error in a change of 0.70 eV, against a bar of 0.35 and 1.42 for predicting no change", "least_change_taken_as_resolved": "0.95 eV"}}}, "known_limit": "Our DFT code often warns that a k-mesh, which is shifted off Γ, lacks the crystal's symmetry. For 107 bulk crystals with that warning, the HSE06 gaps were within 0.1 eV of VASP's. Its effect on the slabs is untested.", "warnings": ["Nothing tests whether the two crystals would react, or whether this interface could be grown. Other faces, endings or oxygen contents can give very different values."], "caution": "Some of these results are doubtful; see the notes after them.", "substrate": {"formula": "As2Se3", "space_group": "P2_1/c", "lattice_lengths_A": [4.306, 9.982, 12.828], "face": "(010)", "cells_in_the_ending": 1, "outer_planes_before_relaxing": "Se₂, As₂Se at 1.0 Å, As₂Se at 2.2 Å, Se₂ at 3.0 Å", "hse06_gap_eV": 1.96, "spin_orbit_coupling_included": true, "bare_ionisation_energy_eV": 5.66, "bare_electron_affinity_eV": 3.7}, "film": {"formula": "InAs", "space_group": "F-43m", "lattice_lengths_A": [6.088, 6.088, 6.088], "face": "(110)", "cells_in_the_ending": 1, "outer_planes_before_relaxing": "InAs, InAs at 2.2 Å", "hse06_gap_eV": 0.29, "spin_orbit_coupling_included": true, "bare_ionisation_energy_eV": 5.14, "bare_electron_affinity_eV": 4.85}, "fit": "2 cells of InAs(110) on 1 of As₂Se₃(010), with [1-10] along [100], in 52.2 Å² and 94 atoms; the film is strained by +0.3% and −0.7% in the plane and +0.3% along its normal", "values": {"valence_offset_eV": 0.86, "conduction_offset_eV": -0.81, "work_of_separation_J_per_m2": 0.37, "shortest_distance_across_A": 2.94, "interface_dipole_eV": 0.34, "alignment": "straddling (type I), with the lower conduction edge in InAs and the higher valence edge in InAs"}, "standard_errors": {}, "definitions": {"valence_offset_eV": "The film's valence edge less the substrate's.", "conduction_offset_eV": "The film's conduction edge less the substrate's.", "work_of_separation_J_per_m2": "The energy to part the interface into two relaxed slabs, with the film still strained.", "shortest_distance_across_A": "The shortest distance between an atom of the substrate and one of the film.", "interface_dipole_eV": "How far joining raises the film's levels against the substrate's, from where a common vacuum level puts them."}, "search": ["the learned potential PET-MAD, with D3's dispersion, relaxed 32 placings, and has a work of separation of 0.37 J/m² for this one", "As₂Se₃ ends, before relaxing and in one cell of its face, in Se₂, As₂Se at 1.0 Å, As₂Se at 2.2 Å, Se₂ at 3.0 Å", "InAs ends, before relaxing and in one cell of its face, in InAs, InAs at 2.2 Å"], "other_endings": [], "bonding": "shortest distance across 2.94 Å (In–Se, the film's atom first); contacts within 1.17 times their covalent radii and 0.7 Å of both atoms' shortest: In–Se 1.9 per nm² at 2.94 Å", "structure": {"cell_A": [[4.306, 0.0, 0.0], [-0.109, 12.122, 0.0], [0.0, 0.0, 60.48]], "symbols": "Se Se As As Se Se As As Se Se Se Se As As Se Se As As Se Se Se Se As As Se Se As As Se Se Se Se As As Se Se As As Se Se Se Se As As Se Se As As Se Se In As In As In As In As In As In As In As In As In As In As In As In As In As In As In As In As In As In As In As In As In As In As", "substrate_atoms": 50, "positions_from_the_learned_potential_A": [[2.31, 10.37, 6.7], [2.38, 4.96, 6.85], [3.85, 12.05, 7.55], [3.94, 3.3, 7.69], [0.33, 7.64, 7.75], [2.53, 1.57, 8.69], [1.75, 9.35, 8.78], [1.75, 6.02, 8.9], [0.17, 11.0, 9.6], [0.22, 4.33, 9.78], [4.12, 7.92, 11.68], [4.18, 1.18, 11.97], [2.62, 6.2, 12.53], [2.61, 2.86, 12.75], [1.81, 10.65, 12.79], [4.01, 4.59, 13.75], [0.4, 8.92, 13.8], [0.52, 0.13, 14.02], [1.97, 7.25, 14.58], [2.02, 1.86, 14.87], [2.17, 10.26, 16.67], [2.23, 4.88, 16.96], [3.68, 11.99, 17.52], [3.8, 3.2, 17.74], [0.18, 7.53, 17.78], [2.39, 1.47, 18.74], [1.59, 9.26, 18.79], [1.58, 5.93, 19.01], [0.02, 10.94, 19.57], [0.07, 4.2, 19.86], [4.12, 7.92, 21.66], [4.18, 1.18, 21.95], [2.62, 6.2, 22.51], [2.61, 2.86, 22.73], [1.81, 10.65, 22.78], [4.01, 4.59, 23.74], [0.4, 8.92, 23.78], [0.52, 0.13, 24.0], [1.97, 7.25, 24.56], [2.02, 1.86, 24.85], [2.28, 10.32, 26.79], [2.35, 4.93, 26.92], [3.8, 11.98, 27.65], [3.92, 3.29, 27.69], [0.32, 7.6, 27.98], [2.45, 1.55, 28.54], [1.75, 9.32, 28.94], [1.8, 5.98, 29.07], [0.19, 10.97, 29.81], [0.07, 4.35, 29.86], [0.11, 2.68, 53.05], [2.26, 1.39, 53.78], [2.28, 0.09, 51.46], [0.02, 10.7, 51.35], [0.11, 3.09, 49.19], [2.26, 1.57, 49.24], [2.28, 0.08, 47.07], [0.02, 10.69, 47.07], [0.05, 9.18, 44.91], [2.26, 1.6, 44.91], [2.28, 0.08, 42.75], [0.02, 10.69, 42.75], [0.1, 3.11, 40.59], [2.26, 1.6, 40.59], [2.28, 0.08, 38.43], [0.02, 10.69, 38.43], [0.08, 3.15, 36.26], [2.24, 1.63, 36.31], [2.31, 0.13, 34.15], [0.04, 10.73, 34.22], [0.26, 2.7, 32.27], [2.41, 1.29, 31.82], [0.05, 8.74, 53.05], [2.21, 7.45, 53.78], [2.23, 6.15, 51.46], [0.08, 4.64, 51.35], [0.05, 9.15, 49.19], [2.21, 7.63, 49.24], [2.23, 6.14, 47.07], [0.08, 4.63, 47.07], [0.1, 3.11, 44.91], [2.21, 7.66, 44.91], [2.23, 6.14, 42.75], [0.08, 4.63, 42.75], [0.05, 9.18, 40.59], [2.21, 7.66, 40.59], [2.23, 6.14, 38.43], [0.08, 4.63, 38.43], [0.07, 9.13, 36.31], [2.23, 7.61, 36.24], [2.21, 6.17, 34.0], [0.08, 4.63, 34.05], [4.21, 8.99, 32.31], [2.07, 7.6, 31.74]], "relaxed_positions_A": [[2.31, 10.37, 6.7], [2.38, 4.96, 6.85], [3.85, 12.05, 7.55], [3.94, 3.3, 7.69], [0.33, 7.64, 7.75], [2.53, 1.57, 8.69], [1.75, 9.35, 8.78], [1.75, 6.02, 8.9], [0.17, 11.0, 9.6], [0.22, 4.33, 9.78], [4.12, 7.92, 11.68], [4.18, 1.18, 11.97], [2.62, 6.2, 12.53], [2.61, 2.86, 12.75], [1.81, 10.65, 12.79], [4.01, 4.59, 13.75], [0.4, 8.92, 13.8], [0.52, 0.13, 14.02], [1.97, 7.25, 14.58], [2.02, 1.86, 14.87], [2.17, 10.26, 16.67], [2.23, 4.88, 16.96], [3.68, 11.99, 17.52], [3.8, 3.2, 17.74], [0.18, 7.53, 17.78], [2.39, 1.47, 18.74], [1.59, 9.26, 18.79], [1.58, 5.93, 19.01], [0.02, 10.94, 19.57], [0.07, 4.2, 19.86], [4.12, 7.92, 21.66], [4.18, 1.18, 21.95], [2.62, 6.2, 22.51], [2.61, 2.86, 22.73], [1.81, 10.65, 22.78], [4.01, 4.59, 23.74], [0.4, 8.92, 23.78], [0.52, 0.13, 24.0], [1.97, 7.25, 24.56], [2.02, 1.86, 24.85], [2.29, 10.3, 26.78], [2.34, 4.9, 26.91], [3.81, 11.97, 27.63], [3.93, 3.28, 27.68], [0.32, 7.59, 27.95], [2.47, 1.54, 28.55], [1.74, 9.31, 28.93], [1.79, 5.95, 29.06], [0.17, 10.97, 29.81], [0.06, 4.35, 29.87], [0.11, 2.69, 53.06], [2.26, 1.4, 53.8], [2.28, 0.11, 51.48], [0.03, 10.71, 51.36], [0.11, 3.11, 49.2], [2.26, 1.58, 49.26], [2.28, 0.1, 47.08], [0.03, 10.7, 47.08], [0.05, 9.19, 44.92], [2.26, 1.61, 44.92], [2.28, 0.1, 42.76], [0.03, 10.7, 42.76], [0.1, 3.13, 40.6], [2.26, 1.61, 40.6], [2.28, 0.1, 38.44], [0.03, 10.7, 38.44], [0.08, 3.16, 36.27], [2.24, 1.63, 36.31], [2.3, 0.13, 34.14], [0.03, 10.72, 34.22], [0.25, 2.69, 32.28], [2.4, 1.29, 31.82], [0.05, 8.75, 53.06], [2.21, 7.46, 53.8], [2.23, 6.17, 51.48], [0.08, 4.65, 51.36], [0.05, 9.17, 49.2], [2.21, 7.64, 49.26], [2.23, 6.16, 47.08], [0.08, 4.64, 47.08], [0.1, 3.13, 44.92], [2.21, 7.67, 44.92], [2.23, 6.16, 42.76], [0.08, 4.64, 42.76], [0.05, 9.19, 40.6], [2.21, 7.67, 40.6], [2.23, 6.16, 38.44], [0.08, 4.64, 38.44], [0.07, 9.14, 36.32], [2.23, 7.62, 36.25], [2.2, 6.17, 34.01], [0.07, 4.64, 34.06], [4.2, 8.99, 32.29], [2.05, 7.59, 31.73]], "largest_force_eV_per_A": 0.019}, "notes_on_the_results": {"warnings": ["r²SCAN all but closes InAs's gap, so its edges are less sure."]}, "run_times": ["structure search with the learned potential PET-MAD and D3 (94 atoms): 127 s on 16 vCPUs (AMD EPYC).", "r²SCAN+rVV10 potentials and edges of a bulk crystal in our DFT code, 2 runs (2 to 20 atoms): 4 to 7 s each on 16 vCPUs (AMD EPYC).", "HSE06 band edges of a bulk crystal in our DFT code, 2 runs (2 to 20 atoms): 6 to 35 s each on 16 vCPUs (AMD EPYC).", "r²SCAN+rVV10 relaxation of a slab in our DFT code, 3 runs (44 to 94 atoms): 57 to 229 s each on 16 vCPUs (AMD EPYC, Intel Xeon).", "r²SCAN+rVV10 single point of a slab in our DFT code, 3 runs (44 to 94 atoms): 45 to 184 s each on 16 vCPUs (AMD EPYC, Intel Xeon)."]}